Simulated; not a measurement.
{"material": "P4/mmm CoPt(100) on C2/m Y₂Si₂O₇(110)", "family": "metals on semiconductors and insulators", "design": {"substrate": "Y2Si2O7", "film": "CoPt", "fit": 1}, "method": "One abrupt interface between two stoichiometric slabs in vacuum, at 0 K, with the film strained to the substrate. Indices are on the axes of each space group's standard setting. Each crystal was relaxed beforehand in r²SCAN+rVV10 in VASP. The learned potential PET-MAD ranked its faces and endings, and with D3 chose the arrangement, and but for magnetic metals and some other magnets set the film's thinning and inner displacements and each slab's far face, which DFT holds as they are. r²SCAN+rVV10 in our DFT code (PAW, 480 eV, dipole correction) relaxed up to 6 Å on each side of the interface, and the same atoms of each slab alone, for up to three pairs of endings. The values are those of the pair with the highest work of separation less the cost of its two cuts, which is the potential's less what the bare slabs gain in DFT. Band edges are those of the unstrained bulk crystals in HSE06, plus any spin–orbit shift from r²SCAN in VASP, lined up by the atoms' potentials in each slab's middle, and followed to the interface along any field there.", "check_against_measurements": {"summary": "The barriers were compared with published measurements on 249 pairs, whatever face was measured and with a pair's two barriers related by its measured gap, and were 0.45 eV off for electrons and 0.53 for holes (root mean square), with the largest misses on wide gaps. Their differences between two substrates under one metal beat predicting none, though for electrons only narrowly without the gaps of over 5 eV, but those between two metals on one substrate didn't: they were 0.44 eV off against 0.38, though 70% of those measured at 0.2 eV or more had the right sign. The works were compared with those of 62 pairs, mostly from liquid drops on ceramics or glass and then raised by 28% (the median by which the solid metals' calculated surface energies exceed their liquids' measured surface tensions), and were 0.76 J/m² too high on average, most of all on nitrides, SiC and diamond, and their differences were worse than predicting none (1.04 against 0.54 J/m²). The dipole is unchecked. Where two metals' barriers were calculated to differ by 0.65 eV or more, the measured difference was typically a third of that, so a ranking of metals is the calculation's, and may not hold in real contacts. The 25 electron barriers that were calculated at 0.6 eV or less, with 1.5 eV or more for holes, were 0.5 eV too low on average. About a fifth of the library was added after this comparison: most of its magnets, ordered alloys and semimetals, every crystal of over 24 atoms, and those with Pr, Nd or a noble gas. Eleven electron barriers with those metals, seven of them Cr's, were then 0.77 eV off, or 0.43 without Cr on BN, which was 2.2 eV too low. Three more were stopped unfinished.", "properties": {"electron barrier": {"bar": "missed, with an error in a change of substrate of 0.63 eV, against a bar of 0.40 and 1.31 for predicting no change", "least_change_taken_as_resolved": "0.65 eV"}, "hole barrier": {"bar": "missed, with an error in a change of substrate of 0.80 eV, against a bar of 0.40 and 1.71 for predicting no change", "least_change_taken_as_resolved": "0.8 eV"}}, "failed": {"a barrier's change between two metals on one substrate": "an error of 0.44 eV, against a bar of 0.40 and 0.38 for predicting no change", "work of separation": "an error in a change of 1.04 J/m², against a bar of 0.45 and 0.54 for predicting no change"}}, "known_limit": "Against measurements of liquid metals on crystals with a gap, this method's works of separation did worse than predicting no change. They are those of ideal, clean faces, and can be many times the measured ones, above all on diamond, SiC and nitrides.", "warnings": ["Nothing tests how far the two crystals would react in time, or whether this interface could be grown. Other faces, endings or oxygen contents can give very different values."], "substrate": {"formula": "Y2Si2O7", "space_group": "C2/m", "lattice_lengths_A": [6.876, 8.965, 4.718], "face": "(110)", "cells_in_the_ending": 1, "outer_planes_before_relaxing": "O₂, Y at 0.4 Å, Si at 0.9 Å, O at 1.6 Å", "on_the_relaxed_bare_face": "each element's outermost atom lies at a depth of 0.0 Å for O, 0.6 Å for Y and 0.9 Å for Si", "hse06_gap_eV": 6.62, "r2scan_rvv10_gap_without_spin_orbit_coupling_eV": 5.37, "spin_orbit_coupling_included": true, "bare_ionisation_energy_eV": 7.84, "bare_electron_affinity_eV": 1.22}, "film": {"formula": "CoPt", "space_group": "P4/mmm", "lattice_lengths_A": [2.672, 2.672, 3.711], "face": "(100)", "cells_in_the_ending": 1, "outer_planes_before_relaxing": "Co, Pt at 1.3 Å, Co at 2.7 Å", "on_the_relaxed_bare_face": "each element's outermost atom lies at a depth of 0.0 Å for Co and 0.9 Å for Pt", "note": "The lattice lengths are the unstrained crystal's, and the bare levels the strained film's.", "bare_work_function_eV": 4.61}, "fit": "5 cells of CoPt(100) on 2 of Y₂Si₂O₇(110), with [011] along [001], in 52.9 Å² and 138 atoms; the film is strained by +3.4% and +3.1% in the plane and −3.6% along its normal", "values": {"electron_barrier_eV": 2.17, "hole_barrier_eV": 4.44, "work_of_separation_J_per_m2": 1.19, "shortest_distance_across_A": 2.0, "interface_dipole_eV": 1.22}, "standard_errors": {}, "definitions": {"electron_barrier_eV": "The substrate's conduction edge less the Fermi level.", "hole_barrier_eV": "The Fermi level less the substrate's valence edge.", "work_of_separation_J_per_m2": "The energy to part the interface into two relaxed slabs, with the film still strained.", "shortest_distance_across_A": "The shortest distance between an atom of the substrate and one of the film.", "interface_dipole_eV": "How far joining raises the film's levels against the substrate's, from where a common vacuum level puts them."}, "search": ["the learned potential PET-MAD, with D3's dispersion, relaxed 32 placings of 2 pairs of endings, and has a work of separation of 1.66 J/m² for this one", "Y₂Si₂O₇ ends, before relaxing and in one cell of its face, in O₂, Y at 0.4 Å, Si at 0.9 Å, O at 1.6 Å", "CoPt ends, before relaxing and in one cell of its face, in Co, Pt at 1.3 Å, Co at 2.7 Å", "CoPt's (100) is (110) on the fcc-like axes that are often used for it", "the potential has no spin, and was given Ni in place of Co", "in the search, ferromagnetic CoPt kept its bulk's structure throughout"], "other_endings": ["in the same DFT with CoPt ending in Pt, Co at 1.3 Å, Pt at 2.7 Å, which ranks 0.38 J/m² behind: electron barrier 2.80 eV, hole barrier 3.82 eV, dipole +0.73 eV and work of separation 1.23 J/m², with a bare work function of 4.75 eV for CoPt and Pt–O nearest across (its joined cell's furthest atom, of O, moved 0.43 Å)"], "bonding": "shortest distance across 2.00 Å (Co–O, the film's atom first); contacts within 1.17 times their covalent radii and 0.7 Å of both atoms' shortest: Co–O 7.6 per nm² at 2.00–2.08 Å, Co–Y 1.9 per nm² at 2.87 Å, Pt–Y 3.8 per nm² at 3.22–3.55 Å", "structure": {"cell_A": [[4.718, 0.0, 0.0], [-1.398, 11.211, 0.0], [0.0, 0.0, 48.0]], "symbols": "O O Y Si O O O Si Y O O O O Y Si O O O Si Y O O O O Y Si O O O Si Y O O O O Y Si O O O Si Y O O O O Y Si O O O Si Y O O O O Y Si O O O Si Y O O O O Y Si O O O Si Y O O O O Y Si O O O Si Y O O Pt Co Pt Co Pt Co Pt Co Pt Co Pt Co Pt Co Pt Co Pt Co Pt Co Pt Co Pt Co Pt Co Pt Co Pt Co Pt Co Pt Co Pt Co Pt Co Pt Co Pt Co Pt Co Pt Co Pt Co Pt Co", "substrate_atoms": 88, "positions_from_the_learned_potential_A": [[2.84, 0.4, 7.46], [4.33, 2.73, 7.2], [1.14, 4.12, 7.81], [3.5, 1.7, 8.14], [2.37, 2.68, 8.87], [4.45, 1.18, 9.4], [0.44, 4.53, 9.81], [0.26, 0.11, 10.52], [1.89, 3.09, 11.01], [3.04, 5.03, 11.31], [1.18, 1.02, 11.52], [3.34, 2.36, 12.66], [0.75, 4.02, 12.69], [2.62, 0.29, 13.09], [4.26, 3.36, 13.56], [3.34, 4.51, 14.27], [0.26, 2.48, 14.74], [1.9, 0.45, 15.2], [0.98, 1.6, 15.91], [2.62, 4.67, 16.38], [4.49, 0.94, 16.78], [1.9, 2.6, 16.81], [4.04, 3.93, 18.04], [1.45, 5.58, 18.07], [3.32, 1.85, 18.47], [0.25, 4.93, 18.94], [0.02, 0.46, 19.65], [0.96, 4.04, 20.12], [2.6, 2.02, 20.59], [1.68, 3.16, 21.29], [4.02, 0.63, 21.77], [0.48, 2.51, 22.17], [2.6, 4.16, 22.2], [0.03, 5.52, 23.44], [2.87, 1.49, 23.58], [4.05, 3.42, 23.83], [1.6, 0.87, 24.38], [0.72, 2.04, 25.11], [1.59, 5.62, 25.58], [3.55, 3.86, 25.92], [2.53, 4.87, 26.67], [-0.06, 2.41, 27.2], [1.62, 3.92, 27.63], [3.82, 0.29, 27.54], [2.14, 6.01, 7.46], [3.63, 8.33, 7.2], [0.44, 9.73, 7.81], [2.8, 7.31, 8.14], [1.67, 8.29, 8.87], [3.75, 6.79, 9.4], [-0.26, 10.13, 9.81], [-0.44, 5.72, 10.52], [1.19, 8.7, 11.01], [2.34, 10.64, 11.31], [0.48, 6.63, 11.52], [2.64, 7.97, 12.66], [0.05, 9.62, 12.69], [1.92, 5.89, 13.09], [3.57, 8.97, 13.56], [2.64, 10.11, 14.27], [-0.44, 8.09, 14.74], [1.2, 6.06, 15.2], [0.28, 7.2, 15.91], [1.92, 10.28, 16.38], [3.79, 6.55, 16.78], [1.2, 8.2, 16.81], [3.34, 9.53, 18.04], [0.75, 11.19, 18.07], [2.62, 7.45, 18.47], [-0.45, 10.53, 18.94], [-0.68, 6.07, 19.65], [0.26, 9.65, 20.12], [1.9, 7.62, 20.59], [0.98, 8.77, 21.29], [3.32, 6.24, 21.77], [-0.22, 8.11, 22.17], [1.9, 9.77, 22.2], [-0.68, 11.14, 23.38], [2.14, 7.15, 23.51], [3.36, 9.04, 23.81], [0.92, 6.52, 24.38], [-0.0, 7.66, 25.09], [0.69, 11.06, 25.57], [2.77, 9.47, 25.87], [1.67, 10.37, 26.66], [-0.86, 8.06, 27.17], [0.89, 9.26, 27.56], [3.41, 5.97, 27.49], [3.58, 8.3, 40.8], [1.22, 8.3, 39.52], [3.58, 8.3, 38.23], [1.22, 8.3, 36.94], [3.58, 8.3, 35.65], [1.22, 8.3, 34.37], [3.58, 8.3, 33.08], [1.22, 8.3, 31.79], [3.58, 8.3, 30.5], [1.22, 8.3, 29.22], [0.47, 10.54, 40.8], [2.83, 10.54, 39.52], [0.47, 10.54, 38.23], [2.83, 10.54, 36.94], [0.47, 10.54, 35.65], [2.83, 10.54, 34.37], [0.47, 10.54, 33.08], [2.83, 10.54, 31.79], [0.47, 10.54, 30.5], [2.83, 10.54, 29.22], [0.37, 3.81, 40.8], [2.72, 3.81, 39.52], [0.37, 3.81, 38.23], [2.72, 3.81, 36.94], [0.37, 3.81, 35.65], [2.72, 3.81, 34.37], [0.37, 3.81, 33.08], [2.72, 3.81, 31.79], [0.37, 3.81, 30.5], [2.72, 3.81, 29.22], [3.48, 1.57, 40.8], [1.12, 1.57, 39.52], [3.48, 1.57, 38.23], [1.12, 1.57, 36.94], [3.48, 1.57, 35.65], [1.12, 1.57, 34.37], [3.48, 1.57, 33.08], [1.12, 1.57, 31.79], [3.48, 1.57, 30.5], [1.12, 1.57, 29.22], [1.97, 6.05, 40.8], [-0.39, 6.05, 39.52], [1.97, 6.05, 38.23], [-0.39, 6.05, 36.94], [1.97, 6.05, 35.65], [-0.39, 6.05, 34.37], [1.97, 6.05, 33.08], [-0.39, 6.05, 31.79], [1.97, 6.05, 30.5], [-0.39, 6.05, 29.22]], "relaxed_positions_A": [[2.84, 0.4, 7.46], [4.33, 2.73, 7.2], [1.14, 4.12, 7.81], [3.5, 1.7, 8.14], [2.37, 2.68, 8.87], [4.45, 1.18, 9.4], [0.44, 4.53, 9.81], [0.26, 0.11, 10.52], [1.89, 3.09, 11.01], [3.04, 5.03, 11.31], [1.18, 1.02, 11.52], [3.34, 2.36, 12.66], [0.75, 4.02, 12.69], [2.62, 0.29, 13.09], [4.26, 3.36, 13.56], [3.34, 4.51, 14.27], [0.26, 2.48, 14.74], [1.9, 0.45, 15.2], [0.98, 1.6, 15.91], [2.62, 4.67, 16.38], [4.49, 0.94, 16.78], [1.9, 2.6, 16.81], [4.04, 3.93, 18.04], [1.45, 5.58, 18.07], [3.32, 1.85, 18.47], [0.25, 4.93, 18.94], [0.02, 0.46, 19.65], [0.96, 4.04, 20.12], [2.6, 2.02, 20.59], [1.68, 3.16, 21.29], [4.02, 0.63, 21.77], [0.48, 2.51, 22.17], [2.6, 4.16, 22.2], [0.03, 5.51, 23.39], [2.88, 1.5, 23.56], [4.07, 3.41, 23.85], [1.63, 0.84, 24.36], [0.76, 2.0, 25.12], [1.63, 5.44, 25.44], [3.63, 3.79, 25.97], [2.55, 4.82, 26.62], [0.05, 2.37, 27.24], [1.66, 3.87, 27.57], [3.88, 0.31, 27.47], [2.14, 6.01, 7.46], [3.63, 8.33, 7.2], [0.44, 9.73, 7.81], [2.8, 7.31, 8.14], [1.67, 8.29, 8.87], [3.75, 6.79, 9.4], [-0.26, 10.13, 9.81], [-0.44, 5.72, 10.52], [1.19, 8.7, 11.01], [2.34, 10.64, 11.31], [0.48, 6.63, 11.52], [2.64, 7.97, 12.66], [0.05, 9.62, 12.69], [1.92, 5.89, 13.09], [3.57, 8.97, 13.56], [2.64, 10.11, 14.27], [-0.44, 8.09, 14.74], [1.2, 6.06, 15.2], [0.28, 7.2, 15.91], [1.92, 10.28, 16.38], [3.79, 6.55, 16.78], [1.2, 8.2, 16.81], [3.34, 9.53, 18.04], [0.75, 11.19, 18.07], [2.62, 7.45, 18.47], [-0.45, 10.53, 18.94], [-0.68, 6.07, 19.65], [0.26, 9.65, 20.12], [1.9, 7.62, 20.59], [0.98, 8.77, 21.29], [3.32, 6.24, 21.77], [-0.22, 8.11, 22.17], [1.9, 9.77, 22.2], [-0.67, 11.13, 23.36], [2.16, 7.14, 23.5], [3.38, 9.03, 23.81], [0.95, 6.46, 24.34], [0.06, 7.61, 25.08], [0.76, 10.99, 25.5], [2.89, 9.47, 25.87], [1.75, 10.36, 26.62], [-0.77, 8.05, 27.16], [1.0, 9.23, 27.52], [3.35, 5.99, 27.41], [3.53, 8.43, 40.93], [1.17, 8.43, 39.64], [3.53, 8.43, 38.36], [1.17, 8.43, 37.07], [3.53, 8.43, 35.78], [1.17, 8.43, 34.49], [3.51, 8.43, 33.11], [1.14, 8.36, 31.89], [3.5, 8.37, 30.33], [1.17, 8.38, 29.41], [0.42, 10.68, 40.93], [2.78, 10.68, 39.64], [0.42, 10.68, 38.36], [2.78, 10.68, 37.07], [0.42, 10.68, 35.78], [2.78, 10.68, 34.49], [0.44, 10.64, 33.16], [2.83, 10.64, 31.86], [0.5, 10.55, 30.49], [2.94, 10.78, 29.35], [0.32, 3.95, 40.93], [2.68, 3.95, 39.64], [0.32, 3.95, 38.36], [2.68, 3.95, 37.07], [0.32, 3.95, 35.78], [2.68, 3.95, 34.49], [0.27, 3.98, 33.15], [2.55, 3.89, 31.86], [0.06, 3.88, 30.45], [2.36, 3.71, 29.44], [3.43, 1.71, 40.93], [1.07, 1.71, 39.64], [3.43, 1.71, 38.36], [1.07, 1.71, 37.07], [3.43, 1.71, 35.78], [1.07, 1.71, 34.49], [3.44, 1.69, 33.17], [1.08, 1.7, 32.09], [3.37, 1.64, 30.49], [1.02, 1.58, 29.82], [1.92, 6.19, 40.93], [-0.43, 6.19, 39.64], [1.92, 6.19, 38.36], [-0.43, 6.19, 37.07], [1.92, 6.19, 35.78], [-0.43, 6.19, 34.49], [1.92, 6.18, 33.13], [-0.52, 6.17, 31.82], [1.71, 6.11, 30.43], [-0.7, 5.99, 29.36]], "largest_force_eV_per_A": 0.067}, "run_times": ["structure search with the learned potential PET-MAD and D3 (138 atoms): 349 s on 16 vCPUs (AMD EPYC).", "r²SCAN+rVV10 potentials and edges of a bulk crystal in our DFT code (11 atoms): 6 s on 16 vCPUs (AMD EPYC).", "HSE06 band edges of a bulk crystal in our DFT code (11 atoms): 8 s on 16 vCPUs (AMD EPYC).", "r²SCAN+rVV10 relaxation of a slab in our DFT code, 7 runs (50 to 138 atoms): 75 to 4,433 s each on 16 vCPUs (AMD EPYC, Intel Xeon).", "r²SCAN+rVV10 single point of a slab in our DFT code, 2 runs (138 atoms): 1,016 to 2,051 s each on 60 vCPUs (AMD EPYC).", "r²SCAN+rVV10 single point of a slab in our DFT code, 3 runs (50 to 88 atoms): 153 to 1,156 s each on 16 vCPUs (Intel Xeon)."]}